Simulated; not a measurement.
{"series": "Adsorption of light diatomic gases on GaN(0001), with NH₂ on three in four of the top Ga atoms and NH₃ on the rest", "what_changes": "the molecule", "about": "These values are gathered from the members' own records, and the series may have further members that aren't given here. A pair of members is compared in the methods that have both. The methods disagree on it if two put it in opposite orders, each by more than any stated margin, and it's otherwise too close to tell if one is within that margin. Signs are counted likewise. A percentage is null where the mean size is within the margin. Agreement between methods doesn't show that they're right.", "quantities": [{"quantity": "adsorption energy, in eV", "methods_and_checks": ["Plane-wave PAW DFT, with one adsorbate in a periodic slab's cell. A learned potential proposed the poses, r²SCAN+rVV10 relaxed the best, and the other functionals took its lowest structure, which they relaxed again on metals and left as it was elsewhere, so another form may be lower in them. Each value is for the lowest structure found in which the adsorbate stays whole, counted from the clean slab and the free adsorbate, and is negative for binding. A member that reacted in every start, or in effect in its lowest structure, is missing. Reactions weren't searched for and no barrier was calculated, so a member with no remark on a lower product may be only metastable too. Members can also differ in their cell, as each one's coverage shows, and unlike surfaces in their slab's thickness and in how fully they're ended."], "members": [{"member": "H2", "note": "1.0 per nm²; no bond to the surface; its class is unchecked against measurements", "r²SCAN+rVV10": -0.05, "rev-vdW-DF2": -0.05, "RPBE-D3": -0.07, "HSE06-D3": -0.07, "ωB97M-V": -0.06}, {"member": "N2", "note": "1.0 per nm²; no bond to the surface; its class is unchecked against measurements", "r²SCAN+rVV10": -0.11, "rev-vdW-DF2": -0.09, "RPBE-D3": -0.1, "HSE06-D3": -0.11, "ωB97M-V": -0.11}, {"member": "CO", "note": "1.0 per nm²; no bond to the surface; its class is unchecked against measurements", "r²SCAN+rVV10": -0.14, "rev-vdW-DF2": -0.11, "RPBE-D3": -0.14, "HSE06-D3": -0.14, "ωB97M-V": -0.14}, {"member": "NO", "note": "1.0 per nm²; hydrogen-bonded; its class is unchecked against measurements", "r²SCAN+rVV10": -0.22, "rev-vdW-DF2": -0.2, "RPBE-D3": -0.2, "HSE06-D3": -0.13, "ωB97M-V": -0.1}, {"member": "O2", "note": "1.0 per nm²; no bond to the surface; its class is unchecked against measurements", "r²SCAN+rVV10": -0.13, "rev-vdW-DF2": -0.09, "RPBE-D3": -0.09, "HSE06-D3": -0.08, "ωB97M-V": -0.11}], "agreement": {"margin": 0.05, "all methods": {"on_each_member's_sign": {"agree": 4, "disagree": 0, "too_close_to_tell": 1}, "on_each_pair's_order": {"agree": 1, "disagree": 0, "too_close_to_tell": 9}}, "rev-vdW-DF2 against r²SCAN+rVV10": {"on_each_member's_sign": {"agree": 4, "disagree": 0, "too_close_to_tell": 1}, "on_each_pair's_order": {"agree": 5, "disagree": 0, "too_close_to_tell": 5}, "mean_difference": 0.022, "mean_absolute_difference_as_percent_of_the_mean_size": 16.9, "mean_absolute_difference_in_changes_between_members_as_percent_of_their_mean_size": 24.3}, "RPBE-D3 against r²SCAN+rVV10": {"on_each_member's_sign": {"agree": 4, "disagree": 0, "too_close_to_tell": 1}, "on_each_pair's_order": {"agree": 5, "disagree": 0, "too_close_to_tell": 5}, "mean_difference": 0.01, "mean_absolute_difference_as_percent_of_the_mean_size": 13.8, "mean_absolute_difference_in_changes_between_members_as_percent_of_their_mean_size": 37.8}, "HSE06-D3 against r²SCAN+rVV10": {"on_each_member's_sign": {"agree": 4, "disagree": 0, "too_close_to_tell": 1}, "on_each_pair's_order": {"agree": 2, "disagree": 0, "too_close_to_tell": 8}, "mean_difference": 0.024, "mean_absolute_difference_as_percent_of_the_mean_size": 24.6, "mean_absolute_difference_in_changes_between_members_as_percent_of_their_mean_size": 73.0}, "ωB97M-V against r²SCAN+rVV10": {"on_each_member's_sign": {"agree": 4, "disagree": 0, "too_close_to_tell": 1}, "on_each_pair's_order": {"agree": 1, "disagree": 0, "too_close_to_tell": 9}, "mean_difference": 0.026, "mean_absolute_difference_as_percent_of_the_mean_size": 23.1, "mean_absolute_difference_in_changes_between_members_as_percent_of_their_mean_size": 75.7}}}]}